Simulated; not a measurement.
{"formula": "TaI4", "space_group": "C2/m", "property": "orbital make-up of the electronic states", "method": {"name": "r²SCAN+rVV10, with Löwdin's projections of the states", "program": "our DFT code", "known_error": "In our tests on 61 crystals, our DFT code and VASP agreed within 0.05 eV on a centre and 1 point on a share nine times in ten, but another choice of orbitals often changes a share by 10 to 60% of itself, and typically moves a centre by 0.1 eV, or by 0.3 for an early metal's d and 0.7 for a metal's p."}, "notes": ["Our DFT code projects the states on free atoms' orbitals, made orthogonal by Löwdin's method, and our own script averages over energy, so counts and shares are approximate.", "A shell's centre is the mean energy of the middle 80% of its filled states, over all its element's atoms, and its marks are the means around their 10% and 90% points. Its count includes its share of the bonds, so a formally empty shell has one too.", "Energies are from the valence-band top, and states are counted down to −17 eV. A shell may have gaps between its marks, so its centre is a mean and needn't be a level. Weight in a distant band can pull a mark far out, and the centre too.", "The shares of the highest filled and the lowest empty state are means over any states that are degenerate with them. Those within 0.3 eV can differ, since a flatter band nearby can outweigh that state.", "The rest of the states lies in shells that aren't named, such as most elements' outer s, or in no orbital, as between the atoms. Most metals' empty p shells aren't projected on, so their neighbours' counts and shares take in part of that weight.", "These states are calculated without spin–orbit coupling, which would split I 5p and Ta 5d.", "The remaining notes are on the crystal's structure and ground state.", "With spin–orbit coupling a gap in r²SCAN+rVV10 is usually too narrow, so it needn't be nearer the real one than the gap without."], "caution": "The crystal's structure or ground state is in some doubt; see the notes after the results.", "values": {"filled_shells": {"Ta 5d": {"electrons_per_atom": 3.8, "centre_eV": -2.72, "lower_mark_eV": null, "upper_mark_eV": -0.3}, "I 5p": {"electrons_per_atom": 5.1, "centre_eV": -2.53, "lower_mark_eV": -4.4, "upper_mark_eV": -0.8}}, "shares_within_0.3_eV_of_the_valence_band_top_percent": {"Ta 5d": 51, "I 5p": 46, "the rest": 3}, "shares_within_0.3_eV_of_the_conduction_band_bottom_percent": {"Ta 5d": 68, "I 5p": 29, "the rest": 4}, "shares_of_the_highest_filled_state_percent": {"I 5p": 99}, "shares_of_the_lowest_empty_state_percent": {"Ta 5d": 71, "I 5p": 25, "the rest": 4}}, "structure": {"cell": {"a": 13.346, "b": 7.683, "c": 9.414, "beta": 131.55}, "sites": [["Ta", "4g", 0, 0.2107, 0], ["I", "4i", 0.2202, 0, 0.1762], ["I", "4i", 0.3125, 0, 0.8488], ["I", "8j", 0.0357, 0.2439, 0.3169]], "relaxed_in": "r²SCAN+rVV10", "starting_structure": "a guess, made by putting other elements into another crystal's structure, and relaxing or resizing it with learned potentials"}, "ground_state": {"method": "r²SCAN+rVV10", "program": "our DFT code", "energy_above_hull_meV_per_atom": 9, "magnetic_order": "none"}, "notes_on_the_results": {"notes": ["Part of Ta 5d lies far down, among the s bands, which pull its lower mark down to −7.3 eV, so that isn't given as a value.", "The remaining notes are on the crystal's structure and ground state.", "At its size, the gap in r²SCAN+rVV10 is typically 20 to 40% too narrow, by our tests, and can be under half the real one."]}, "run_times": {"this_property": ["Our DFT code, r²SCAN+rVV10 single point with density of states (10 atoms, 5×5×5 k-mesh, 9×9×9 k-mesh for the density of states): 58 s on 16 vCPUs (Intel Xeon)."]}}